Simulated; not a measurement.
{"property": "ideal tensile strength", "host": "La2O3", "host_structure": "A-type", "load": "tension along [2 -1 -1 0]", "series": ["Ideal strengths of A-type La2O3", "The ideal strength of A-type crystals in tension along [2 -1 -1 0]"], "definition": "The crystal is stretched along [2 -1 -1 0], which is z, with its atoms and the other five stresses relaxed. The x axis is along [0 1 -1 0]. The ideal strength is the first peak of the true stress against the engineering strain, along a path that keeps the cell's periodicity and the symmetry that the load leaves. It is an upper bound for a crystal with no defects, and real ones usually fail far below it.", "method": "r²SCAN, PBEsol and RPBE each relaxed the crystal and followed its own path, in VASP 6.6.1 (a patched build), in a cell of 5 atoms with 288 k-points and Gaussian smearing of 0.07 eV. All values are from plane waves to 600 eV and the PAW datasets La_GW and O_GW_new. Stresses were corrected for the basis's Pulay stress. An optimiser of ours relaxed whatever the load's symmetry leaves free, until what was left should change the stress by about 1% or 0.02 GPa, though a point, even the peak, can be some 6% high where the crystal is about to give way. The highest point was then nudged, within that symmetry, and relaxed again more tightly. A fall of under 2% or 0.03 GPa isn't counted as a peak. The peak is the highest calculated point, so its strain can be off by half a step, and its stress can be about 2% low. HSE06 is a single point at r²SCAN's peak, on 64 k-points. Its stress is the slope of its energy along that path, with r²SCAN's change to the finer mesh added, so it only estimates its own peak. The runs had no spin. r²SCAN's path was tested near its highest stress, and further back if it was unstable there. The test took the phonons by finite displacements (Phonopy), at the 4 wavevectors of a supercell of 20 atoms with 24 k-points, and long waves in every direction from the elastic constants under that stress. It misses instabilities at other wavevectors, and any that has healed by that strain. Wavevectors are in the conventional cell's reciprocal vectors. A long wave's stiffness isn't given where a phonon at Γ is imaginary. Gaps are those on the k-mesh. There is no spin–orbit coupling, zero-point motion or temperature.", "known_errors": "On the cases calculated so far, the main method missed its check against published measurements, most of them taken from abstracts or at second hand: the limit in tension should be at least the strength of the best whiskers, nanowires and sheets, and was 2.4 times that at the median of 31 axes. But it was over 10% below in 5, mostly fcc metals along [1 1 0], whose measurements are themselves doubtful. Over all, the order was right in 84% of the pairs whose measurements differ by over 30%. In a sample of cases, a finer k-mesh with less smearing moved most peaks by under 1%, but several metals' by up to 7%. Where a curve pauses, the mesh can also decide whether that pause counts as the first peak, and so change the value severalfold. Single points in a second code, our DFT code, on the same structures gave most peak stresses within 2%, and all over 1 GPa within 6%. Where PBEsol's peak was estimated in the same way as HSE06's, as a test, it missed that functional's own by 1% at the median, but by over 10% in a few cases.", "peak_stress_GPa": {"r2SCAN": 15.9, "PBEsol": 16.1, "RPBE": 11.5, "HSE06": 17.0}, "agreement": "The methods span 5.5 GPa, or 36% of their mean size.", "strain_at_the_peak_percent": {"r2SCAN": 25.0, "PBEsol": 25.0, "RPBE": 30.0}, "how_the_path_ends": {"r2SCAN, PBEsol and RPBE": "The stress passes through a smooth peak."}, "earlier_instability": "In r²SCAN the path becomes unstable at about 6.0% strain and 4.96 GPa, which is 31% of its highest stress, by a soft phonon at q = (0.5, 0, 0.5). Beyond that the crystal would leave this path. It may fail there, or turn into a less symmetric form that carries more, which wasn't followed.", "peak_stress_over_modulus_under_this_load_r2SCAN": 0.183, "unstrained_crystal": {"space_group": "P-3m1 (164)", "conventional_cell_to_which_the_indices_refer": {"r2SCAN": {"a_ang": 3.933, "c_ang": 6.125, "gamma": 120.0}, "PBEsol": {"a_ang": 3.904, "c_ang": 6.038, "gamma": 120.0}, "RPBE": {"a_ang": 3.962, "c_ang": 6.287, "gamma": 120.0}}, "modulus_under_this_load_from_the_elastic_constants_r2SCAN_GPa": 87, "the_same_from_a_parabola_through_the_path's_first_three_points_r2SCAN_GPa": 85, "structure_r2SCAN": {"cell_ang": [[0.0, 0.0, 3.933], [3.406, 0.0, -1.967], [0.0, 6.125, 0.0]], "atoms_ang": ["La 2.271 1.508 0.000", "La 1.135 4.617 1.967", "O 0.000 0.000 0.000", "O 2.271 3.957 0.000", "O 1.135 2.168 1.967"]}}, "path_r2SCAN": {"columns": ["strain_percent", "stress_GPa", "energy_meV_per_atom", "volume_change_percent", "strain_along_x_percent", "strain_along_y_percent", "the_La–O_bond_that_stretches_most_ang", "gap_eV"], "rows": ["0.0 | 0.01 | 0.0 | 0.0 | 0.0 | 0.0 | 2.726 | 4.22", "1.0 | 0.86 | 0.4 | 0.2 | -0.6 | -0.2 | 2.748 | 4.2", "2.5 | 2.16 | 2.7 | 0.5 | -1.4 | -0.5 | 2.782 | 4.16", "5.0 | 4.18 | 10.6 | 1.2 | -2.6 | -0.9 | 2.838 | 4.12", "7.5 | 6.14 | 23.3 | 2.2 | -3.6 | -1.3 | 2.894 | 4.02", "10.0 | 8.07 | 40.6 | 3.3 | -4.4 | -1.7 | 2.946 | 3.93", "12.5 | 9.89 | 62.1 | 4.4 | -5.1 | -2.0 | 2.996 | 3.85", "15.0 | 11.5 | 87.5 | 5.7 | -5.6 | -2.4 | 3.044 | 3.79", "17.5 | 13.0 | 116.2 | 7.0 | -6.1 | -2.8 | 3.089 | 3.73", "20.0 | 14.2 | 147.8 | 8.3 | -6.5 | -3.3 | 3.132 | 3.68", "22.5 | 15.2 | 181.7 | 9.6 | -6.8 | -3.8 | 3.174 | 3.64", "25.0 | 15.9 | 217.3 | 10.6 | -6.4 | -5.3 | 3.201 | 3.56", "27.5 | 15.5 | 252.6 | 9.2 | -3.5 | -11.0 | 3.181 | 3.32"]}, "tests_of_stability_r2SCAN": {"columns": ["strain_percent", "lowest_phonon", "stiffness_of_the_softest_long_wave_GPa"], "rows": ["5.0 | 0.76 THz at q = (0.5, 0, 0.5) | 12.7", "7.5 | 0.94i THz at q = (0.5, 0, 0.5) | 10.8", "10.0 | 1.71i THz at q = (0.5, 0, 0.5) | 8.4", "15.0 | 2.84i THz at q = (0.5, 0, 0.5) | –", "25.0 | 4.50i THz at Γ | –"]}, "path_PBEsol_strain_percent_and_stress_GPa": "0.0 -0.01; 1.0 0.9; 2.5 2.29; 5.0 4.42; 7.5 6.51; 10.0 8.47; 12.5 10.4; 15.0 12.1; 17.5 13.5; 20.0 14.7; 22.5 15.6; 23.8 16.0; 25.0 16.1; 26.2 16.0; 27.5 15.4", "path_RPBE_strain_percent_and_stress_GPa": "0.0 0.0; 1.0 0.45; 2.5 1.12; 5.0 2.39; 7.5 3.81; 10.0 5.32; 12.5 6.72; 15.0 8.03; 17.5 9.18; 20.0 10.1; 22.5 10.8; 25.0 11.2; 27.5 11.5; 30.0 11.5; 32.5 11.2", "at_the_highest_stress_r2SCAN": {"space_group": "C2/m (12)", "stresses_xx_yy_zz_yz_xz_xy_GPa_tension_positive": [0.0, 0.0, 15.9, 0.0, 0.0, 0.0], "bonds_in_the_cell_with_their_lengths_unstrained_and_here_ang": ["4 La–O: 2.73 to 3.20", "4 La–O: 2.36 to 2.65", "2 La–O: 2.36 to 2.41", "2 La–O: 2.45 to 2.33", "2 La–O: 2.73 to 2.29"], "structure": {"cell_ang": [[0.0, 0.0, 4.916], [3.189, -0.163, -2.458], [-0.293, 5.8, 0.0]], "atoms_ang": ["La 1.830 1.373 0.000", "La 1.067 4.265 2.458", "O 0.000 0.000 0.000", "O 1.880 3.705 0.000", "O 1.017 1.933 2.458"]}}, "gaps_there_on_HSE06's_mesh_eV": {"HSE06": 4.57, "r2SCAN": 3.56}, "run_times": ["r²SCAN relaxation of the crystal, in VASP (5 atoms): 415 s on 16 vCPUs (AMD EPYC).", "r²SCAN relaxations along the path, in VASP (5 atoms): 1,318 s on 16 vCPUs (Intel Xeon).", "HSE06 single point at the peak, in VASP (5 atoms): 1,834 s on 32 vCPUs (AMD EPYC).", "r²SCAN single point at the peak, in VASP (5 atoms): 35 s on 16 vCPUs (AMD EPYC).", "r²SCAN phonons and stiffness of the unstrained crystal, in VASP (20 atoms): 1,682 s on 32 vCPUs (AMD EPYC).", "r²SCAN phonons and stiffness of the strained crystal, in VASP, 5 runs (20 atoms): 1,683 to 2,735 s each on 32 vCPUs (AMD EPYC, Intel Xeon).", "PBEsol relaxation of the crystal, in VASP (5 atoms): 121 s on 16 vCPUs (AMD EPYC).", "PBEsol relaxations along the path, in VASP (5 atoms): 1,149 s on 16 vCPUs (AMD EPYC).", "RPBE relaxation of the crystal, in VASP (5 atoms): 130 s on 16 vCPUs (AMD EPYC).", "RPBE relaxations along the path, in VASP (5 atoms): 1,165 s on 16 vCPUs (AMD EPYC)."]}